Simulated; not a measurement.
{"material": "Pm-3m ErMg(111) on P6₃/mmc InSe(0001)", "family": "metals on semiconductors and insulators", "design": {"substrate": "InSe", "film": "ErMg", "fit": 1}, "method": "One abrupt interface between two stoichiometric slabs in vacuum, at 0 K, with the film strained to the substrate. Each crystal was relaxed beforehand in r²SCAN+rVV10 in VASP. The learned potential PET-MAD ranked its faces and endings, and with D3 chose the arrangement, and but for a ferromagnet set the film's thinning and inner displacements and each slab's far face, which DFT holds as they are. r²SCAN+rVV10 in our DFT code (PAW, 480 eV, dipole correction) relaxed up to 6 Å on each side of the interface, and the same atoms of each slab alone, for up to three pairs of endings. The values are those of the pair with the highest work of separation less what its two cuts cost in the potential. Band edges are those of the unstrained bulk crystals in HSE06, plus any spin–orbit shift from r²SCAN in VASP, lined up by the atoms' potentials in each slab's middle, and followed to the interface along any field there.", "check_against_measurements": {"summary": "The barriers were compared with published measurements on 249 pairs, whatever face was measured and with a pair's two barriers related by its measured gap, and were 0.45 eV off for electrons and 0.53 for holes (root mean square), with the largest misses on wide gaps. Their differences between two substrates under one metal beat predicting none, though for electrons only narrowly without the gaps of over 5 eV, but those between two metals on one substrate didn't: they were 0.44 eV off against 0.38, though 70% of those measured at 0.2 eV or more had the right sign. The works were compared with those of 62 pairs, mostly from liquid drops on ceramics or glass and then raised by 28% (the median by which the solid metals' calculated surface energies exceed their liquids' measured surface tensions), and were 0.76 J/m² too high on average, most of all on nitrides, SiC and diamond, and their differences were worse than predicting none (1.04 against 0.54 J/m²). The dipole is unchecked. Where two metals' barriers were calculated to differ by 0.65 eV or more, the measured difference was typically a third of that, so a ranking of metals is the calculation's, and may not hold in real contacts. The 25 electron barriers that were calculated at 0.6 eV or less, with 1.5 eV or more for holes, were 0.5 eV too low on average. About a fifth of the library was added after this comparison: most of its magnets, ordered alloys and semimetals, every crystal of over 24 atoms, and those with Pr, Nd or a noble gas. Eleven electron barriers with those metals, seven of them Cr's, were then 0.77 eV off, or 0.43 without Cr on BN, which was 2.2 eV too low. Three more were stopped unfinished.", "properties": {"electron barrier": {"bar": "missed, with an error in a change of substrate of 0.63 eV, against a bar of 0.40 and 1.31 for predicting no change", "least_change_taken_as_resolved": "0.65 eV"}, "hole barrier": {"bar": "missed, with an error in a change of substrate of 0.80 eV, against a bar of 0.40 and 1.71 for predicting no change", "least_change_taken_as_resolved": "0.8 eV"}}, "failed": {"a barrier's change between two metals on one substrate": "an error of 0.44 eV, against a bar of 0.40 and 0.38 for predicting no change", "work of separation": "an error in a change of 1.04 J/m², against a bar of 0.45 and 0.54 for predicting no change"}}, "warnings": ["The 4f electrons of Er are held in the core, as for a trivalent atom.", "Nothing tests whether the two crystals would react, or whether this interface could be grown. Other faces, endings or oxygen contents can give very different values."], "caution": "Some of these results are doubtful; see the notes after them.", "substrate": {"formula": "InSe", "space_group": "P6_3/mmc", "lattice_lengths_A": [4.026, 4.026, 16.911], "face": "(0001)", "cells_in_the_ending": 1, "outer_planes_before_relaxing": "Se, In at 1.3 Å", "hse06_gap_eV": 1.12, "spin_orbit_coupling_included": true, "bare_ionisation_energy_eV": 5.69, "bare_electron_affinity_eV": 4.57}, "film": {"formula": "ErMg", "space_group": "Pm-3m", "lattice_lengths_A": [3.749, 3.749, 3.749], "face": "(111)", "cells_in_the_ending": 1, "outer_planes_before_relaxing": "Er, Mg at 1.1 Å, Er at 2.2 Å", "bare_work_function_eV": 2.88}, "fit": "4 cells of ErMg(111) on 7 of InSe(0001), with [1-10] along [5-4-10], in 98.2 Å² and 132 atoms; the film is strained by +0.5% and +0.5% in the plane and +0.0% along its normal", "values": {"electron_barrier_eV": 0.87, "hole_barrier_eV": 0.26, "work_of_separation_J_per_m2": 2.63, "shortest_distance_across_A": 2.57, "interface_dipole_eV": -2.56}, "standard_errors": {}, "definitions": {"electron_barrier_eV": "The substrate's conduction edge less the Fermi level.", "hole_barrier_eV": "The Fermi level less the substrate's valence edge.", "work_of_separation_J_per_m2": "The energy to part the interface into two relaxed slabs, with the film still strained.", "shortest_distance_across_A": "The shortest distance between an atom of the substrate and one of the film.", "interface_dipole_eV": "How far joining raises the film's levels against the substrate's, from where a common vacuum level puts them."}, "search": ["the learned potential PET-MAD, with D3's dispersion, relaxed 32 placings of 2 pairs of endings, and has a work of separation of 2.58 J/m² for this one", "InSe ends, before relaxing and in one cell of its face, in Se, In at 1.3 Å", "ErMg ends, before relaxing and in one cell of its face, in Er, Mg at 1.1 Å, Er at 2.2 Å", "the potential has no spin, and was given Y in place of Er"], "other_endings": ["in the same DFT with ErMg ending in Mg, Er at 1.1 Å, Mg at 2.2 Å, which ranks 1.01 J/m² behind: electron barrier 0.57 eV, hole barrier 0.55 eV, dipole −1.59 eV and work of separation 1.62 J/m²"], "bonding": "shortest distance across 2.57 Å (Mg–Se, the film's atom first); contacts within 1.17 times their covalent radii and 0.7 Å of both atoms' shortest: Mg–Se 7.1 per nm² at 2.57–2.95 Å, Er–Se 20.4 per nm² at 2.71–3.10 Å, Er–In 5.1 per nm² at 3.09–3.41 Å", "structure": {"cell_A": [[-2.013, 10.459, 0.0], [-8.051, -6.973, 0.0], [0.0, 0.0, 50.4]], "symbols": "Se In In Se Se In In Se Se In In Se Se In In Se Se In In Se Se In In Se Se In In Se Se In In Se Se In In Se Se In In Se Se In In Se Se In In Se Se In In Se Se In In Se Se In In Se Se In In Se Se In In Se Se In In Se Se In In Se Se In In Se Se In In Se Mg Er Mg Er Mg Er Mg Er Mg Er Mg Er Mg Er Mg Er Mg Er Mg Er Mg Er Mg Er Mg Er Mg Er Mg Er Mg Er Mg Er Mg Er Mg Er Mg Er Mg Er Mg Er Mg Er Mg Er", "substrate_atoms": 84, "positions_from_the_learned_potential_A": [[-6.03, -1.16, 7.13], [-4.02, -2.32, 8.39], [-4.03, -2.32, 11.19], [-6.04, -1.16, 12.46], [-4.03, -2.32, 15.59], [-6.04, -1.16, 16.86], [-6.04, -1.16, 19.65], [-4.03, -2.32, 20.92], [-6.04, -1.16, 24.04], [-4.01, -2.31, 25.28], [-4.65, -2.74, 28.01], [-4.99, -0.09, 31.14], [-8.04, 2.33, 7.13], [-6.03, 1.17, 8.39], [-6.04, 1.16, 11.19], [-8.05, 2.32, 12.46], [-6.04, 1.16, 15.59], [-8.05, 2.32, 16.86], [-8.05, 2.32, 19.65], [-6.04, 1.16, 20.92], [-8.05, 2.32, 24.04], [-6.04, 1.17, 25.31], [-6.21, 1.39, 28.12], [-6.47, -5.51, 30.21], [-4.02, 2.33, 7.13], [-2.01, 1.17, 8.39], [-2.01, 1.16, 11.19], [-4.03, 2.32, 12.46], [-2.01, 1.16, 15.59], [-4.03, 2.32, 16.86], [-4.03, 2.32, 19.65], [-2.01, 1.16, 20.92], [-4.03, 2.32, 24.04], [-2.03, 1.16, 25.41], [-3.41, 0.23, 27.83], [-3.5, 3.31, 30.14], [-6.03, 5.82, 7.13], [-4.02, 4.66, 8.39], [-4.03, 4.65, 11.19], [-6.04, 5.81, 12.46], [-4.03, 4.65, 15.59], [-6.04, 5.81, 16.86], [-6.04, 5.81, 19.65], [-4.03, 4.65, 20.92], [-6.04, 5.81, 24.04], [-4.03, 4.62, 25.33], [-4.24, 5.46, 28.07], [-5.22, 6.39, 31.1], [-8.04, -4.64, 7.13], [-8.05, 4.66, 8.39], [-8.05, 4.65, 11.19], [-8.05, -4.65, 12.46], [-8.05, 4.65, 15.59], [-8.05, -4.65, 16.86], [-8.05, -4.65, 19.65], [-8.05, 4.65, 20.92], [-8.05, -4.65, 24.04], [-8.05, 4.66, 25.3], [-6.96, 4.37, 27.9], [-8.35, -2.45, 30.82], [-2.01, 5.82, 7.13], [-8.05, -2.32, 8.39], [-8.05, -2.32, 11.19], [-2.01, 5.81, 12.46], [-8.05, -2.32, 15.59], [-2.01, 5.81, 16.86], [-2.01, 5.81, 19.65], [-8.05, -2.32, 20.92], [-2.01, 5.81, 24.04], [-8.05, -2.32, 25.38], [-7.4, -1.32, 28.05], [-8.69, 1.38, 30.99], [-2.01, -1.16, 7.13], [-2.01, 8.14, 8.39], [-2.01, 8.13, 11.19], [-2.01, -1.16, 12.46], [-2.01, 8.13, 15.59], [-2.01, -1.16, 16.86], [-2.01, -1.16, 19.65], [-2.01, 8.13, 20.92], [-2.01, -1.16, 24.04], [-2.01, 8.16, 25.3], [-1.94, 7.38, 28.01], [-1.63, -0.81, 29.67], [-9.47, 2.21, 43.27], [-7.45, -0.11, 42.24], [-2.42, 6.28, 41.45], [-9.47, 2.22, 40.22], [-7.45, -0.11, 39.05], [-2.42, 6.28, 38.01], [-9.46, 2.22, 36.93], [-7.46, -0.09, 35.81], [-2.39, 6.19, 34.62], [-9.47, 2.03, 33.58], [-7.33, -0.24, 32.49], [-2.49, 6.18, 30.92], [-8.46, -3.02, 43.27], [-6.45, -5.34, 42.24], [-1.41, 1.05, 41.45], [-8.46, -3.01, 40.22], [-6.44, -5.34, 39.05], [-1.41, 1.06, 38.01], [-8.46, -3.01, 36.93], [-6.48, -5.37, 35.86], [-1.38, 1.06, 34.31], [-8.43, -3.0, 33.7], [-6.44, -5.45, 32.84], [-1.21, 1.69, 30.82], [-5.44, 5.7, 43.27], [-3.43, 3.37, 42.24], [-6.45, 2.8, 41.45], [-5.44, 5.7, 40.22], [-3.42, 3.38, 39.05], [-6.44, 2.8, 38.01], [-5.44, 5.7, 36.93], [-3.42, 3.34, 35.85], [-6.45, 2.88, 34.47], [-5.39, 5.84, 33.77], [-3.45, 3.4, 32.78], [-6.31, 3.0, 30.85], [-4.44, 0.47, 43.27], [-2.42, -1.85, 42.24], [-5.44, -2.43, 41.45], [-4.43, 0.47, 40.22], [-2.42, -1.85, 39.05], [-5.44, -2.43, 38.01], [-4.43, 0.47, 36.93], [-2.4, -1.8, 35.73], [-5.49, -2.45, 34.65], [-4.49, 0.48, 33.78], [-2.54, -1.54, 32.14], [-5.65, -2.83, 30.96]], "relaxed_positions_A": [[-6.03, -1.16, 7.13], [-4.02, -2.32, 8.39], [-4.03, -2.32, 11.19], [-6.04, -1.16, 12.46], [-4.03, -2.32, 15.59], [-6.04, -1.16, 16.86], [-6.04, -1.16, 19.65], [-4.03, -2.32, 20.92], [-6.04, -1.16, 24.04], [-4.01, -2.31, 25.3], [-4.75, -2.67, 28.01], [-5.14, 0.01, 31.1], [-8.04, 2.33, 7.13], [-6.03, 1.17, 8.39], [-6.04, 1.16, 11.19], [-8.05, 2.32, 12.46], [-6.04, 1.16, 15.59], [-8.05, 2.32, 16.86], [-8.05, 2.32, 19.65], [-6.04, 1.16, 20.92], [-8.05, 2.32, 24.04], [-6.05, 1.15, 25.3], [-6.2, 1.32, 28.09], [-6.39, -5.5, 30.23], [-4.02, 2.33, 7.13], [-2.01, 1.17, 8.39], [-2.01, 1.16, 11.19], [-4.03, 2.32, 12.46], [-2.01, 1.16, 15.59], [-4.03, 2.32, 16.86], [-4.03, 2.32, 19.65], [-2.01, 1.16, 20.92], [-4.03, 2.32, 24.04], [-2.02, 1.17, 25.38], [-3.37, 0.63, 27.88], [-3.46, 3.28, 30.11], [-6.03, 5.82, 7.13], [-4.02, 4.66, 8.39], [-4.03, 4.65, 11.19], [-6.04, 5.81, 12.46], [-4.03, 4.65, 15.59], [-6.04, 5.81, 16.86], [-6.04, 5.81, 19.65], [-4.03, 4.65, 20.92], [-6.04, 5.81, 24.04], [-4.01, 4.62, 25.33], [-4.26, 5.34, 28.11], [-5.14, 6.52, 31.02], [-8.04, -4.64, 7.13], [-8.05, 4.66, 8.39], [-8.05, 4.65, 11.19], [-8.05, -4.65, 12.46], [-8.05, 4.65, 15.59], [-8.05, -4.65, 16.86], [-8.05, -4.65, 19.65], [-8.05, 4.65, 20.92], [-8.05, -4.65, 24.04], [-8.06, 4.64, 25.31], [-6.97, 4.34, 27.9], [-8.27, -2.48, 30.82], [-2.01, 5.82, 7.13], [-8.05, -2.32, 8.39], [-8.05, -2.32, 11.19], [-2.01, 5.81, 12.46], [-8.05, -2.32, 15.59], [-2.01, 5.81, 16.86], [-2.01, 5.81, 19.65], [-8.05, -2.32, 20.92], [-2.01, 5.81, 24.04], [-8.05, -2.33, 25.37], [-7.5, -1.31, 28.04], [-8.81, 1.38, 30.95], [-2.01, -1.16, 7.13], [-2.01, 8.14, 8.39], [-2.01, 8.13, 11.19], [-2.01, -1.16, 12.46], [-2.01, 8.13, 15.59], [-2.01, -1.16, 16.86], [-2.01, -1.16, 19.65], [-2.01, 8.13, 20.92], [-2.01, -1.16, 24.04], [-2.01, 8.15, 25.31], [-1.95, 7.25, 27.99], [-1.72, -0.67, 29.6], [-9.43, 2.19, 43.13], [-7.42, -0.14, 42.09], [-2.38, 6.26, 41.31], [-9.43, 2.19, 40.07], [-7.41, -0.13, 38.9], [-2.38, 6.26, 37.86], [-9.43, 2.19, 36.78], [-7.42, -0.12, 35.74], [-2.34, 6.19, 34.55], [-9.41, 2.05, 33.58], [-7.39, -0.21, 32.49], [-2.44, 6.09, 30.9], [-8.43, -3.04, 43.13], [-6.41, -5.37, 42.09], [-1.38, 1.03, 41.31], [-8.42, -3.04, 40.07], [-6.41, -5.36, 38.9], [-1.38, 1.03, 37.86], [-8.42, -3.04, 36.78], [-6.43, -5.36, 35.8], [-1.35, 1.05, 34.31], [-8.39, -3.02, 33.66], [-6.33, -5.47, 32.8], [-1.11, 1.69, 30.81], [-5.41, 5.67, 43.13], [-3.39, 3.35, 42.09], [-6.41, 2.77, 41.31], [-5.4, 5.68, 40.07], [-3.39, 3.35, 38.9], [-6.41, 2.77, 37.86], [-5.4, 5.68, 36.78], [-3.37, 3.34, 35.77], [-6.4, 2.9, 34.41], [-5.3, 5.87, 33.66], [-3.44, 3.37, 32.71], [-6.33, 2.8, 30.81], [-4.4, 0.44, 43.13], [-2.39, -1.88, 42.09], [-5.4, -2.46, 41.31], [-4.4, 0.45, 40.07], [-2.38, -1.88, 38.9], [-5.4, -2.46, 37.86], [-4.39, 0.45, 36.78], [-2.36, -1.85, 35.61], [-5.44, -2.49, 34.57], [-4.5, 0.43, 33.69], [-2.41, -1.54, 32.14], [-5.56, -2.75, 30.99]], "largest_force_eV_per_A": 0.062}, "notes_on_the_results": {"known_limit": "The crystals have begun to react or mix, which the values include, where atoms have lost at least half of their shortest bonds to their own crystal and are bonded to the other: 1 In of InSe (from Se to Er), 4 Se of InSe (from In to Mg) and 3 Se of InSe (from In to Er). Against measurements of liquid metals on crystals with a gap, this method's works of separation did worse than predicting no change. They are those of ideal, clean faces, and can be many times the measured ones, above all on diamond, SiC and nitrides. Where our DFT code holds a lanthanide's 4f shell in the core, it uses pslibrary's PAW files with an added f projector. That projector was set by agreement with VASP, so a repeat in VASP isn't wholly independent. Where a line on other endings gives only their values, their warnings weren't printed. Such an ending may have a field, charge in its bands, next to no gap or rearranged atoms, as about half of those in a test of junctions did.", "warnings": ["The interface has rearranged, moving an atom of Se in InSe by 3.2 Å. The work includes that, and another search could end elsewhere."]}, "run_times": ["structure search with the learned potential PET-MAD and D3 (132 atoms): 319 s on 16 vCPUs (AMD EPYC).", "r²SCAN+rVV10 potentials and edges of a bulk crystal in our DFT code (8 atoms): 8 s on 16 vCPUs (Intel Xeon).", "HSE06 band edges of a bulk crystal in our DFT code (8 atoms): 14 s on 16 vCPUs (Intel Xeon).", "r²SCAN+rVV10 relaxation of a slab in our DFT code, 5 runs (48 to 132 atoms): 32 to 465 s each on 16 vCPUs (AMD EPYC).", "r²SCAN+rVV10 single point of a slab in our DFT code, 5 runs (48 to 132 atoms): 33 to 581 s each on 16 vCPUs (AMD EPYC)."]}